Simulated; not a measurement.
{"property": "cleavage with guests", "host": "Cu", "host_structure": "fcc", "plane": "(1 1 0)", "guest": "Sn on Cu sites", "coverage": "2.77 per nm², which is 1 in 4 of the plane's own cells", "series": ["The cleavage of fcc Cu on (1 1 0), with guests on Cu sites, 1 in 4 cells", "The cleavage of fcc Cu on (1 1 0), with Sn on Cu sites"], "definition": "The guests lie in an ordered sheet at the cut. The work of separation is the energy to part the crystal at a cut, per unit area, and so is the sum of the two new faces' energies. The rigid one moves the two sides apart with no atom relaxed, and the traction is its slope with the opening. The relaxed work's change for each guest is the guest's energy on the new face less that in the crystal, which is the segregation energy in Rice and Wang's theory of embrittlement. A negative one weakens the crystal. The number of guests is fixed, as in a fast fracture, and every cell is neutral. The relaxed work takes them from their lowest form in the crystal to their lowest on a face, and the rigid one parts the crystal as it has relaxed around them. The rigid values are those of one cut. The cut one layer further along, or one that leaves the guests on the other half, can be weaker. Other defects of the same atoms in the crystal, such as an interstitial guest beside a vacancy, weren't searched, and may be lower. The z axis is the plane's normal, so a slab's upper face is (1 1 0).", "method": "r²SCAN in VASP 6.6.1 (a patched build), on 40 sites that are 12.6 Å thick, in a cell of 6.19 × 6.19 Å at 71°, with about 12.5 Å of vacuum once they're apart. The learned potential PET-MAD ranked the plane's cuts, of which r²SCAN's lowest was taken, and searched the clean faces for a reconstruction in this cell. It then relaxed the guest from the faces' outermost Cu sites, and from each sort of Cu site in the crystal, in 22 relaxations. r²SCAN relaxed the lowest forms, and every value and structure here is DFT's. In the crystal the plane's lattice and the cell's lean were held, and its height relaxed on the coarser mesh, so the traction at no opening isn't quite zero. The guest was given no moment of its own in its relaxations. Proposed forms in which a layer peels off, or a whole dense plane of a clean face slides onto other sites, were left out, since in a metastable crystal they begin another phase. The slab's middle, with 8 of its atoms, was held as in the crystal. The rest was relaxed on 25 k-points, and the energy is on 72 k-points, with Methfessel–Paxton smearing of 0.3 eV and, where its faces differ, a dipole correction. A relaxation had that only if the slab has a gap and its two vacuum levels differ by over 1 eV. The closed cell has the same points in the plane, and its cut was opened by lengthening its third vector, with fewer points along that as it opens, which can move the curve's tail by up to 3% of the work. All values are from plane waves to 600 eV and the PAW datasets Cu_GW and Sn_d_GW. Stresses were corrected for the basis's Pulay stress. The clean cells were run without spin. PBEsol, RPBE and r²SCAN+rVV10 repeated the key energies, and the traction at r²SCAN's peak, as single points on its structures, strained to their own lattices, but for r²SCAN+rVV10, which is on r²SCAN's. The other functionals had the starting moments of r²SCAN's magnetic states, and tried no others. Bader's charges are from critic2. Neighbours are listed out to 3.08 Å, or to 1.22 times the nearest one's distance if that is more, and gaps are those on the k-mesh. There is no spin–orbit coupling, zero-point motion or temperature.", "known_errors": "On the cases calculated so far, the main method missed its check against published measurements, most of them taken from abstracts or at second hand: against solutes' measured enthalpies of segregation to elements' surfaces, the sign was right in 63 of 69. The size was off by 85% (0.33 eV) at the median of 30, and typically 1.7 times the measured one, and the order was right in 87% of the pairs whose measurements differ by over 30%. In a few tests, a finer k-mesh, a thicker slab or single points in a second code, our DFT code, moved a guest's change in the relaxed work by about 0.01 eV, or under 1% of its cell's work. A harder search of 9 random cases moved none by over 0.01 eV. Those forms are included, but a face, or a guest on a site, may have a lower one too. The changes in the rigid work and the traction depend far more on the guest's form, and on how it lies to the cut: with N in AlN, two equally low forms give the first as 0.0 and −1.0 eV. ", "change_in_the_relaxed_work_eV_per_guest": {"r2SCAN": -1.63, "PBEsol": -1.54, "RPBE": -1.29, "r2SCAN+rVV10": -1.65}, "agreement_on_that_change": "The methods agree on the sign. They span 0.36 eV, or 24% of their mean size.", "change_in_the_relaxed_work_percent": {"r2SCAN": -19.7, "PBEsol": -17.9, "RPBE": -20.4, "r2SCAN+rVV10": -17.1}, "change_in_the_rigid_work_eV_per_guest": {"r2SCAN": -1.38, "PBEsol": -1.3, "RPBE": -1.08, "r2SCAN+rVV10": -1.39}, "change_in_the_peak_traction_percent": {"r2SCAN": -17.5, "PBEsol": -16.1, "RPBE": -17.0, "r2SCAN+rVV10": -16.8}, "agreement_on_the_traction's_change": "The methods agree on the sign. They span 1.4 percentage points, or 8% of their mean size.", "relaxed_work_of_separation_J_per_m2": {"with_guests": {"r2SCAN": 2.95, "PBEsol": 3.16, "RPBE": 2.11, "r2SCAN+rVV10": 3.54}, "clean": {"r2SCAN": 3.67, "PBEsol": 3.85, "RPBE": 2.65, "r2SCAN+rVV10": 4.27}}, "peak_traction_GPa": {"with_guests": {"r2SCAN": 18.7, "PBEsol": 20.2, "RPBE": 14.5, "r2SCAN+rVV10": 20.3}, "clean": {"r2SCAN": 22.6, "PBEsol": 24.0, "RPBE": 17.5, "r2SCAN+rVV10": 24.4}}, "cut": {"bonds_broken_in_the_cell": "24 Cu–Cu of 2.53 Å", "outermost_atoms": "4 Cu on both faces", "gap_between_its_atomic_planes_ang": 1.26}, "perfect_crystal_r2SCAN": {"space_group": "Fm-3m (225)", "conventional_cell_to_which_the_indices_refer": {"a_ang": 3.573}, "atoms": [{"element": "Cu", "neighbours_ang": "12 Cu at 2.527", "bader_charge_e": 0.0}]}, "guest_in_the_crystal_r2SCAN": {"distance_from_the_cut's_middle_ang": 0.68, "neighbours_ang": "2 Cu at 2.585, 8 Cu at 2.622, 2 Cu at 2.665", "bader_charge_e": 0.37, "expansion_along_the_normal_ang": 0.19, "starts_on_the_coarser_mesh": [{"start": "one of the search's", "ended": "as the one given"}], "structure": {"cell_ang": [[5.053, -3.573, 0.0], [5.053, 3.573, 0.0], [0.0, 0.0, 12.822]], "atoms_ang": ["Cu 1.239 1.732 0.710", "Cu 2.527 3.573 2.024", "Cu 3.790 5.368 3.242", "Cu 5.058 7.147 4.506", "Cu 6.316 8.937 5.770", "Cu 7.580 10.720 7.031", "Cu 8.843 12.498 8.297", "Cu 10.094 14.293 9.566", "Cu 11.346 16.025 10.830", "Cu 3.814 1.732 0.710", "Cu 5.040 3.573 1.974", "Cu 6.317 5.352 3.242", "Cu 7.580 7.147 4.516", "Cu 8.844 8.937 5.770", "Cu 10.111 10.720 7.034", "Cu 11.370 12.515 8.297", "Cu 12.634 14.293 9.571", "Cu 13.921 16.025 10.830", "Cu 15.219 17.867 12.181", "Cu 6.292 1.842 0.710", "Cu 7.580 3.573 1.969", "Cu 8.843 5.352 3.242", "Cu 10.102 7.147 4.506", "Cu 11.370 8.930 5.770", "Cu 12.634 10.720 7.024", "Cu 13.897 12.515 8.297", "Cu 15.173 14.293 9.566", "Cu 16.399 16.135 10.830", "Cu 17.687 17.867 12.181", "Cu 8.868 1.842 0.710", "Cu 10.120 3.573 1.974", "Cu 11.370 5.368 3.242", "Cu 12.634 7.147 4.509", "Cu 13.897 8.930 5.770", "Cu 15.156 10.720 7.034", "Cu 16.424 12.498 8.297", "Cu 17.687 14.293 9.515", "Cu 18.975 16.135 10.830", "Cu 20.155 17.867 12.181", "Sn 12.634 17.867 12.181"]}}, "guest_on_a_face_r2SCAN": {"face": "upper", "height_over_the_host's_outermost_atom_ang": 0.47, "neighbours_ang": "2 Cu at 2.605, 4 Cu at 2.733, 1 Cu at 2.930", "bader_charge_e": 0.26, "work_function_eV": {"upper_face": 4.37, "lower_face": 4.35}, "starts_on_the_coarser_mesh": [{"start": "one of the search's", "ended": "as the one given"}], "structure": {"cell_ang": [[5.053, -3.573, 0.0], [5.053, 3.573, 0.0], [0.0, 0.0, 23.9]], "atoms_ang": ["Cu 1.264 1.787 6.345", "Cu 2.527 3.573 7.477", "Cu 3.790 5.358 8.796", "Cu 5.052 7.147 10.044", "Cu 6.317 8.933 11.303", "Cu 7.580 10.720 12.567", "Cu 8.845 12.507 13.837", "Cu 10.104 14.293 15.075", "Cu 11.368 16.081 16.380", "Cu 3.789 1.787 6.345", "Cu 5.052 3.573 7.480", "Cu 6.316 5.362 8.796", "Cu 7.580 7.147 10.039", "Cu 8.843 8.933 11.303", "Cu 10.107 10.720 12.567", "Cu 11.369 12.506 13.837", "Cu 12.634 14.293 15.070", "Cu 13.899 16.081 16.380", "Cu 15.197 17.867 17.549", "Cu 6.318 1.787 6.345", "Cu 7.580 3.573 7.480", "Cu 8.844 5.362 8.796", "Cu 10.108 7.147 10.044", "Cu 11.370 8.933 11.303", "Cu 12.634 10.720 12.567", "Cu 13.899 12.506 13.837", "Cu 15.163 14.293 15.075", "Cu 16.422 16.079 16.380", "Cu 17.687 17.867 17.510", "Cu 8.843 1.787 6.345", "Cu 10.108 3.573 7.480", "Cu 11.370 5.358 8.796", "Cu 12.634 7.147 10.040", "Cu 13.897 8.933 11.303", "Cu 15.160 10.720 12.567", "Cu 16.422 12.507 13.837", "Cu 17.687 14.293 15.088", "Cu 18.952 16.079 16.380", "Cu 20.177 17.867 17.549", "Sn 12.634 17.867 18.017"]}}, "clean_slab_r2SCAN": {"work_function_eV": 4.46, "largest_move_from_the_crystal's_sites_ang": 0.08}, "rigid_opening_with_guests_r2SCAN": {"columns": ["opening_ang", "energy_J_per_m2", "traction_GPa"], "rows": ["0 | 0.0 | 0.37", "0.25 | 0.202 | 13.9", "0.45 | 0.525 | 17.8", "0.65 | 0.892 | 18.7", "0.9 | 1.336 | 17.2", "1.4 | 2.082 | 12.3", "2.2 | 2.762 | 5.38", "apart | 3.166 | –"]}, "rigid_opening_clean_r2SCAN": {"columns": ["opening_ang", "energy_J_per_m2", "traction_GPa"], "rows": ["0 | 0.0 | -0.09", "0.25 | 0.252 | 17.5", "0.45 | 0.654 | 22.1", "0.58 | 0.946 | 22.6", "0.65 | 1.104 | 22.6", "0.9 | 1.648 | 20.3", "1.4 | 2.499 | 14.0", "2.2 | 3.277 | 6.36", "apart | 3.776 | –"]}, "run_times": ["r²SCAN relaxation of the crystal, in VASP (1 atoms): 227 s on 16 vCPUs (AMD EPYC).", "a search of cuts and their faces on the learned potential PET-MAD (10 atoms): 95 s on 16 vCPUs (AMD EPYC).", "r²SCAN relaxation of a slab, in VASP (10 atoms): 244 s on 16 vCPUs (AMD EPYC).", "r²SCAN relaxation of a slab, from a shake, in VASP (10 atoms): 386 s on 16 vCPUs (AMD EPYC).", "a search of faces in a wider cell on the learned potential PET-MAD (40 atoms): 364 s on 16 vCPUs (AMD EPYC).", "r²SCAN relaxation of a slab, in VASP, 2 runs (40 atoms): 974 to 1,198 s each on 32 vCPUs (AMD EPYC).", "r²SCAN relaxation of a slab, from a shake, in VASP (40 atoms): 2,292 s on 32 vCPUs (AMD EPYC).", "a search of a guest's sites on the learned potential PET-MAD (40 atoms): 163 s on 16 vCPUs (AMD EPYC).", "r²SCAN single point of the closed cell, in VASP, 3 runs (40 atoms): 472 to 2,900 s each on 32 vCPUs (AMD EPYC).", "r²SCAN single point of a slab, in VASP, 4 runs (40 atoms): 1,273 to 2,436 s each on 32 vCPUs (AMD EPYC, Intel Xeon).", "r²SCAN single point of a partly opened cut, in VASP, 13 runs (40 atoms): 1,155 to 3,007 s each on 32 vCPUs (AMD EPYC, Intel Xeon).", "PBEsol relaxation of the crystal, in VASP (1 atoms): 38 s on 16 vCPUs (AMD EPYC).", "PBEsol single point of the closed cell, in VASP, 2 runs (40 atoms): 603 to 1,464 s each on 32 vCPUs (AMD EPYC, Intel Xeon).", "PBEsol single point of a slab, in VASP, 4 runs (40 atoms): 1,142 to 1,930 s each on 32 vCPUs (AMD EPYC).", "PBEsol single point of a partly opened cut, in VASP, 2 runs (40 atoms): 1,621 to 1,622 s each on 32 vCPUs (AMD EPYC).", "RPBE relaxation of the crystal, in VASP (1 atoms): 43 s on 16 vCPUs (AMD EPYC).", "RPBE single point of the closed cell, in VASP, 2 runs (40 atoms): 585 to 1,395 s each on 32 vCPUs (AMD EPYC, Intel Xeon).", "RPBE single point of a slab, in VASP, 4 runs (40 atoms): 1,377 to 1,893 s each on 32 vCPUs (AMD EPYC).", "RPBE single point of a partly opened cut, in VASP, 2 runs (40 atoms): 1,455 to 1,577 s each on 32 vCPUs (AMD EPYC, Intel Xeon).", "r²SCAN+rVV10 single point of the closed cell, in VASP, 2 runs (40 atoms): 1,089 to 2,660 s each on 32 vCPUs (AMD EPYC).", "r²SCAN+rVV10 single point of a slab, in VASP, 4 runs (40 atoms): 1,479 to 2,348 s each on 32 vCPUs (AMD EPYC, Intel Xeon).", "r²SCAN+rVV10 single point of a partly opened cut, in VASP, 2 runs (40 atoms): 1,727 to 2,441 s each on 32 vCPUs (AMD EPYC).", "r²SCAN relaxation of the crystal with its guest, in VASP (40 atoms): 1,210 s on 32 vCPUs (Intel Xeon)."]}